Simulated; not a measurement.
{"formula": "Li8PoO6", "space_group": "R-3", "property": "band gap", "method": {"name": "HSE06, without phonons or spin–orbit coupling, but for the values that name the coupling", "program": "dft", "known_error": "We have no test against measurement on compounds of Po or At, and in our tests on 56 of Tl, Pb or Bi, HSE06 without spin–orbit coupling missed the measured gap by 0.5 eV on average, and was usually too wide."}, "notes": ["The change that spin–orbit coupling makes to the gap is from HSE06 made self-consistent with it.", "In our tests on 16 gaps under 4 eV, HSE06 with the coupling was 0.2 eV narrower than measured on average, and it can be 1 eV narrower in an ionic crystal.", "Coordinates of k are in the reciprocal axes of the conventional cell.", "The remaining notes are on the crystal's structure and ground state.", "Nearly all the compounds of Po from which the hull is built are copies of like elements' compounds, so a missing competing phase is likelier than usual."], "structure": {"cell": {"a": 5.584, "c": 16.013}, "sites": [["Li", "6c", 0, 0, 0.3563], ["Li", "18f", 0.018, 0.311, 0.2103], ["Po", "3a", 0, 0, 0], ["O", "18f", 0.0042, 0.3546, 0.7528]], "relaxed_in": "r²SCAN", "starting_structure": "a guess, made by putting other elements into another crystal's structure, with its cell estimated from like compounds, by learned potentials and a fit to DFT's volumes"}, "values": {"band_gap_eV": 4.31, "gap_type": "indirect", "valence_top_at": "zone-boundary point k = (0, 0.5, 1)", "conduction_bottom_at": "zone-boundary point k = (0.5, 0, 0.5)", "least_direct_gap_eV": 4.46, "least_direct_gap_at": "zone-boundary point k = (0.5, 0, 0.5)", "band_gap_with_spin_orbit_eV": 3.56, "least_direct_gap_with_spin_orbit_eV": 3.71}, "ground_state": {"method": "r²SCAN", "program": "dft", "energy_above_hull_meV_per_atom": 17, "band_gap_eV": 3.63, "band_gap_with_spin_orbit_eV": 2.9, "magnetic_order": "none"}, "run_times": {"this_property": ["HSE06 single point with band energies, 2 runs (15 atoms, bands at 2 k-points): 15 s (50 k-points) and 15 s (25 k-points) on 16 vCPUs (Intel Xeon).", "HSE06+SOC single point with band energies (15 atoms, 25 k-points, bands at 2 k-points): 56 s on 16 vCPUs (Intel Xeon).", "Together these used 23 vCPU-minutes."]}}